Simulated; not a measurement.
{"material": "Pnma GdGaO₃(110) on P2₁2₁2₁ ZnO₂H₂(101)", "family": "junctions of semiconductors and insulators", "design": {"substrate": "ZnO2H2", "film": "GdGaO3", "fit": 1}, "method": "One abrupt interface between two stoichiometric slabs in vacuum, at 0 K, with the film strained to the substrate. Each crystal was relaxed beforehand in r²SCAN+rVV10 in VASP. The learned potential PET-MAD ranked its faces and endings, and with D3 chose the arrangement, and but for a ferromagnet set the film's thinning and inner displacements and each slab's far face, which DFT holds as they are. r²SCAN+rVV10 in our DFT code (PAW, 480 eV, dipole correction) relaxed up to 6 Å on each side of the interface, and the same atoms of each slab alone, for up to three pairs of endings. The values are those of the pair with the highest work of separation less what its two cuts cost in the potential. Band edges are those of the unstrained bulk crystals in HSE06, plus any spin–orbit shift from r²SCAN in VASP, lined up by the atoms' potentials in each slab's middle, and followed to the interface along any field there.", "check_against_measurements": {"summary": "The valence offsets were compared with published measurements on 103 pairs, whatever face was measured, and the conduction offsets on 40, many of them derived from measured gaps. They were 0.91 and 0.93 eV off (root mean square). Half of the valence offsets were within 0.38 eV, but 19 missed by over 1 eV, and the worst by 3.9 eV. Sorted afterwards, those with a face that is said to be made neutral by a partly filled plane, or with a warning of a field, did no better than predicting no change, and those with a gap of over 6 eV were about 1.2 eV off. The work and the dipole are unchecked. About a fifth of the library was added after this comparison: most of its magnets, ordered alloys and semimetals, every crystal of over 24 atoms, and those with Pr, Nd or a noble gas.", "properties": {"valence offset": {"bar": "missed, with a mean error in a change of 0.92 eV, against a bar of 0.35 and 1.76 for predicting no change", "least_change_taken_as_resolved": "0.95 eV"}, "conduction offset": {"bar": "missed, with a mean error in a change of 0.70 eV, against a bar of 0.35 and 1.42 for predicting no change", "least_change_taken_as_resolved": "0.95 eV"}}}, "warnings": ["The 4f electrons of Gd are held in the core, as for a trivalent atom.", "Nothing tests whether the two crystals would react, or whether this interface could be grown. Other faces, endings or oxygen contents can give very different values."], "caution": "Some of these results are doubtful; see the notes after them.", "substrate": {"formula": "ZnO2H2", "space_group": "P2_12_12_1", "lattice_lengths_A": [4.765, 5.058, 8.44], "face": "(101)", "cells_in_the_ending": 1, "outer_planes_before_relaxing": "OH, H at 0.7 Å, H at 1.1 Å, ZnO₃H at 1.8 Å", "hse06_gap_eV": 4.92, "spin_orbit_coupling_included": true, "bare_ionisation_energy_eV": 7.79, "bare_electron_affinity_eV": 2.87}, "film": {"formula": "GdGaO3", "space_group": "Pnma", "lattice_lengths_A": [5.528, 7.578, 5.285], "face": "(110)", "cells_in_the_ending": 1, "outer_planes_before_relaxing": "O₂, GdO at 0.5 Å, Ga₂ at 1.3 Å, GdO at 2.0 Å", "hse06_gap_eV": 5.82, "spin_orbit_coupling_included": true, "bare_ionisation_energy_eV": 7.8, "bare_electron_affinity_eV": 1.97}, "fit": "1 cell of GdGaO₃(110) on 1 of ZnO₂H₂(101), with [001] along [010], in 49.0 Å² and 190 atoms; the film is strained by +3.3% and −4.3% in the plane and +1.1% along its normal", "values": {"valence_offset_eV": 0.48, "conduction_offset_eV": 1.38, "work_of_separation_J_per_m2": 1.84, "shortest_distance_across_A": 1.9, "interface_dipole_eV": 0.49, "alignment": "staggered (type II), with the lower conduction edge in ZnO₂H₂ and the higher valence edge in GdGaO₃"}, "standard_errors": {}, "definitions": {"valence_offset_eV": "The film's valence edge less the substrate's.", "conduction_offset_eV": "The film's conduction edge less the substrate's.", "work_of_separation_J_per_m2": "The energy to part the interface into two relaxed slabs, with the film still strained.", "shortest_distance_across_A": "The shortest distance between an atom of the substrate and one of the film.", "interface_dipole_eV": "How far joining raises the film's levels against the substrate's, from where a common vacuum level puts them."}, "search": ["the learned potential PET-MAD, with D3's dispersion, relaxed 64 placings of 2 pairs of endings, and has a work of separation of 1.79 J/m² for this one", "ZnO₂H₂ ends, before relaxing and in one cell of its face, in OH, H at 0.7 Å, H at 1.1 Å, ZnO₃H at 1.8 Å", "GdGaO₃ ends, before relaxing and in one cell of its face, in O₂, GdO at 0.5 Å, Ga₂ at 1.3 Å, GdO at 2.0 Å", "the potential has no spin, and was given Y in place of Gd"], "other_endings": ["in the same DFT with GdGaO₃ ending in GdO, O at 0.4 Å, O at 0.7 Å, Ga₂ at 1.4 Å, which ranks 0.49 J/m² behind: valence offset +1.12 eV, conduction offset +2.02 eV, dipole −0.16 eV and work of separation 1.40 J/m²"], "bonding": "shortest distance across 1.90 Å (O–Zn, the film's atom first); contacts within 1.17 times their covalent radii and 0.7 Å of both atoms' shortest: O–Zn 8.2 per nm² at 1.90–2.10 Å, Ga–O 4.1 per nm² at 1.96–1.98 Å, Gd–O 8.2 per nm² at 2.38–2.67 Å, Gd–H 2.0 per nm² at 2.47 Å", "structure": {"cell_A": [[5.058, 0.0, 0.0], [0.0, 9.693, 0.0], [0.0, 0.0, 56.0]], "symbols": "H O H H O O Zn H O Zn Zn O H Zn O O H H O H H O H H O O Zn H O Zn Zn O H Zn O O H H O H H O H H O O Zn H O Zn Zn O H Zn O O H H O H H O H H O O Zn H O Zn Zn O H Zn O O H H O H H O H H O O Zn H O Zn Zn O H Zn O O H H O H O O Gd O Ga Ga O Gd O O O O Gd O Ga Ga O Gd O O O O Gd O Ga Ga O Gd O O O O Gd O Ga Ga O Gd O O O O Gd O Ga Ga O Gd O O O O Gd O Ga Ga O Gd O O O O Gd O Ga Ga O Gd O O O O Gd O Ga Ga O Gd O O O O Gd O Ga Ga O Gd O O", "substrate_atoms": 100, "positions_from_the_learned_potential_A": [[1.98, 3.23, 7.25], [2.2, 3.79, 8.0], [0.93, 6.08, 8.32], [3.52, 3.27, 8.72], [0.62, 5.95, 9.23], [4.23, 2.95, 9.36], [0.81, 3.9, 9.28], [4.16, 6.85, 9.4], [3.48, 7.53, 9.6], [4.25, 9.03, 10.42], [1.81, 6.94, 10.39], [1.0, 8.72, 10.84], [1.65, 9.45, 10.88], [3.35, 2.59, 11.0], [1.66, 3.54, 11.08], [3.11, 0.61, 11.2], [0.97, 3.17, 11.68], [1.82, 5.03, 11.79], [1.92, 5.98, 12.08], [3.19, 0.45, 12.18], [0.79, 8.55, 12.58], [4.49, 2.95, 12.57], [4.37, 3.88, 12.85], [3.42, 5.79, 12.96], [0.61, 8.35, 13.52], [4.11, 5.45, 13.58], [0.75, 6.39, 13.59], [4.18, 9.2, 13.79], [3.47, 0.2, 13.8], [4.33, 1.92, 14.21], [1.8, 9.42, 14.66], [0.94, 1.46, 15.07], [1.65, 2.15, 15.09], [3.26, 4.92, 15.26], [1.59, 5.89, 15.3], [3.11, 2.97, 15.34], [0.88, 5.55, 15.9], [1.83, 7.41, 15.99], [1.95, 8.35, 16.29], [3.23, 2.74, 16.3], [0.7, 1.26, 16.72], [4.48, 5.34, 16.74], [4.36, 6.28, 17.04], [3.4, 8.14, 17.12], [0.58, 1.03, 17.68], [4.12, 7.8, 17.72], [0.73, 8.77, 17.76], [4.18, 1.85, 17.94], [3.47, 2.54, 17.95], [4.33, 4.26, 18.36], [1.8, 2.07, 18.81], [0.94, 3.8, 19.22], [1.65, 4.49, 19.24], [3.26, 7.26, 19.41], [1.59, 8.24, 19.45], [3.11, 5.31, 19.49], [0.88, 7.89, 20.05], [1.83, 0.06, 20.14], [1.95, 1.0, 20.44], [3.23, 5.08, 20.45], [0.7, 3.6, 20.87], [4.48, 7.68, 20.89], [4.36, 8.62, 21.18], [3.4, 0.79, 21.27], [0.58, 3.37, 21.83], [4.12, 0.45, 21.87], [0.73, 1.42, 21.91], [4.18, 4.19, 22.09], [3.47, 4.88, 22.1], [4.33, 6.61, 22.51], [1.8, 4.42, 22.96], [0.95, 6.16, 23.36], [1.64, 6.87, 23.33], [3.2, 9.68, 23.53], [1.5, 0.92, 23.64], [3.07, 7.75, 23.49], [0.81, 0.58, 24.22], [1.92, 2.46, 24.41], [2.02, 3.4, 24.67], [3.35, 7.48, 24.41], [1.0, 5.84, 24.96], [4.11, 0.49, 25.22], [4.11, 1.4, 25.57], [3.66, 3.51, 25.86], [1.0, 5.72, 25.95], [4.28, 3.12, 26.49], [1.04, 3.75, 26.32], [4.65, 6.5, 25.89], [3.92, 7.17, 25.79], [4.59, 8.89, 26.55], [2.3, 6.89, 26.73], [1.57, 8.78, 26.51], [2.05, 9.52, 26.09], [3.83, 3.37, 28.43], [1.94, 4.01, 28.17], [0.49, 1.4, 28.08], [2.1, 4.98, 28.15], [4.58, 1.22, 28.22], [4.6, 5.58, 28.55], [5.03, 5.9, 27.76], [3.31, 9.53, 48.75], [0.52, 1.58, 48.36], [1.27, 9.19, 48.33], [0.2, 7.09, 48.24], [1.39, 6.1, 47.31], [3.97, 1.03, 47.55], [2.66, 4.83, 47.12], [1.34, 2.91, 46.8], [2.0, 7.78, 46.55], [4.88, 9.47, 46.36], [2.34, 0.91, 46.37], [4.25, 2.7, 46.32], [4.1, 7.4, 46.22], [0.24, 5.34, 45.97], [3.72, 4.36, 45.39], [1.37, 9.2, 45.27], [2.19, 3.36, 44.69], [3.7, 1.37, 44.5], [3.25, 6.06, 44.44], [0.34, 7.79, 44.21], [2.87, 8.94, 44.12], [0.77, 0.99, 44.05], [1.12, 5.66, 43.87], [4.73, 3.67, 43.72], [1.27, 2.68, 43.09], [3.8, 7.52, 43.09], [2.81, 1.66, 42.43], [1.4, 9.35, 42.29], [1.78, 4.38, 42.1], [4.78, 6.12, 41.97], [2.25, 7.24, 41.96], [4.3, 8.99, 41.83], [3.93, 4.02, 41.64], [0.28, 2.01, 41.5], [3.8, 1.0, 40.83], [1.27, 5.84, 40.83], [2.26, 9.67, 40.17], [3.68, 7.67, 40.03], [3.3, 2.7, 39.84], [0.3, 4.44, 39.71], [2.82, 5.56, 39.7], [0.77, 7.31, 39.57], [1.15, 2.33, 39.38], [4.79, 0.33, 39.24], [1.27, 9.0, 38.58], [3.8, 4.16, 38.58], [2.81, 7.99, 37.91], [1.4, 5.99, 37.77], [1.78, 1.01, 37.58], [4.78, 2.76, 37.45], [2.25, 3.88, 37.44], [4.3, 5.62, 37.31], [3.93, 0.65, 37.12], [0.28, 8.34, 36.98], [3.8, 7.32, 36.32], [1.27, 2.47, 36.32], [2.26, 6.31, 35.65], [3.68, 4.3, 35.51], [3.3, 9.02, 35.32], [0.3, 1.07, 35.19], [2.82, 2.19, 35.18], [0.77, 3.94, 35.06], [1.15, 8.66, 34.87], [4.79, 6.66, 34.72], [1.28, 5.65, 34.06], [3.81, 0.8, 34.08], [2.84, 4.64, 33.45], [1.41, 2.64, 33.27], [1.8, 7.34, 33.11], [4.78, 9.11, 32.97], [2.26, 0.52, 32.97], [4.32, 2.31, 32.78], [3.94, 6.99, 32.61], [0.32, 4.99, 32.44], [3.81, 4.01, 31.81], [1.28, 8.79, 31.86], [2.25, 3.04, 31.18], [3.69, 0.93, 31.06], [3.27, 5.65, 30.85], [0.29, 7.41, 30.76], [2.85, 8.53, 30.75], [0.79, 0.58, 30.66], [1.12, 5.34, 30.32], [4.86, 3.32, 30.12], [1.29, 2.22, 29.66], [3.8, 7.14, 29.53], [2.9, 1.42, 29.04], [1.52, 9.06, 28.86], [2.11, 6.81, 28.64], [4.38, 8.57, 28.41]], "relaxed_positions_A": [[1.98, 3.23, 7.25], [2.2, 3.79, 8.0], [0.93, 6.08, 8.32], [3.52, 3.27, 8.72], [0.62, 5.95, 9.23], [4.23, 2.95, 9.36], [0.81, 3.9, 9.28], [4.16, 6.85, 9.4], [3.48, 7.53, 9.6], [4.25, 9.03, 10.42], [1.81, 6.94, 10.39], [1.0, 8.72, 10.84], [1.65, 9.45, 10.88], [3.35, 2.59, 11.0], [1.66, 3.54, 11.08], [3.11, 0.61, 11.2], [0.97, 3.17, 11.68], [1.82, 5.03, 11.79], [1.92, 5.98, 12.08], [3.19, 0.45, 12.18], [0.79, 8.55, 12.58], [4.49, 2.95, 12.57], [4.37, 3.88, 12.85], [3.42, 5.79, 12.96], [0.61, 8.35, 13.52], [4.11, 5.45, 13.58], [0.75, 6.39, 13.59], [4.18, 9.2, 13.79], [3.47, 0.2, 13.8], [4.33, 1.92, 14.21], [1.8, 9.42, 14.66], [0.94, 1.46, 15.07], [1.65, 2.15, 15.09], [3.26, 4.92, 15.26], [1.59, 5.89, 15.3], [3.11, 2.97, 15.34], [0.88, 5.55, 15.9], [1.83, 7.41, 15.99], [1.95, 8.35, 16.29], [3.23, 2.74, 16.3], [0.7, 1.26, 16.72], [4.48, 5.34, 16.74], [4.36, 6.28, 17.04], [3.4, 8.14, 17.12], [0.58, 1.03, 17.68], [4.12, 7.8, 17.72], [0.73, 8.77, 17.76], [4.18, 1.85, 17.94], [3.47, 2.54, 17.95], [4.33, 4.26, 18.36], [1.8, 2.07, 18.81], [0.94, 3.8, 19.22], [1.65, 4.49, 19.24], [3.26, 7.26, 19.41], [1.59, 8.24, 19.45], [3.11, 5.31, 19.49], [0.88, 7.89, 20.05], [1.83, 0.06, 20.14], [1.95, 1.0, 20.44], [3.23, 5.08, 20.45], [0.7, 3.6, 20.87], [4.48, 7.68, 20.89], [4.36, 8.62, 21.18], [3.4, 0.79, 21.27], [0.58, 3.37, 21.83], [4.12, 0.45, 21.87], [0.73, 1.42, 21.91], [4.18, 4.19, 22.09], [3.47, 4.88, 22.1], [4.33, 6.61, 22.51], [1.8, 4.42, 22.96], [0.95, 6.14, 23.33], [1.65, 6.85, 23.3], [3.21, 9.67, 23.54], [1.5, 0.91, 23.63], [3.06, 7.74, 23.48], [0.79, 0.61, 24.23], [1.91, 2.47, 24.4], [2.01, 3.41, 24.67], [3.34, 7.47, 24.41], [1.01, 5.83, 24.96], [4.18, 0.48, 25.18], [4.14, 1.39, 25.56], [3.65, 3.52, 25.83], [0.99, 5.7, 25.95], [4.27, 3.11, 26.45], [1.03, 3.75, 26.35], [4.64, 6.49, 25.86], [3.92, 7.16, 25.79], [4.59, 8.86, 26.54], [2.3, 6.87, 26.74], [1.56, 8.76, 26.49], [2.0, 9.43, 25.95], [3.81, 3.19, 28.4], [1.97, 4.01, 28.15], [0.47, 1.44, 28.09], [2.22, 4.96, 28.13], [4.62, 1.14, 28.25], [4.63, 5.62, 28.55], [5.06, 5.92, 27.74], [3.32, 9.57, 48.8], [0.53, 1.62, 48.41], [1.28, 9.23, 48.38], [0.21, 7.12, 48.28], [1.4, 6.14, 47.35], [3.98, 1.06, 47.59], [2.67, 4.87, 47.17], [1.35, 2.94, 46.84], [2.01, 7.82, 46.59], [4.9, 9.5, 46.4], [2.35, 0.94, 46.41], [4.26, 2.74, 46.36], [4.11, 7.43, 46.27], [0.25, 5.37, 46.01], [3.73, 4.39, 45.44], [1.38, 9.23, 45.32], [2.2, 3.39, 44.74], [3.71, 1.41, 44.55], [3.26, 6.1, 44.48], [0.35, 7.82, 44.26], [2.88, 8.98, 44.17], [0.78, 1.02, 44.09], [1.14, 5.7, 43.91], [4.74, 3.71, 43.77], [1.28, 2.71, 43.14], [3.81, 7.56, 43.14], [2.82, 1.7, 42.48], [1.41, 9.39, 42.33], [1.79, 4.41, 42.14], [4.79, 6.16, 42.01], [2.26, 7.28, 42.0], [4.32, 9.03, 41.87], [3.94, 4.05, 41.69], [0.29, 2.05, 41.54], [3.81, 1.03, 40.88], [1.28, 5.88, 40.88], [2.27, 9.71, 40.22], [3.69, 7.7, 40.07], [3.31, 2.73, 39.89], [0.31, 4.47, 39.75], [2.84, 5.6, 39.74], [0.78, 7.34, 39.62], [1.16, 2.37, 39.43], [4.8, 0.36, 39.28], [1.28, 9.04, 38.62], [3.81, 4.19, 38.62], [2.82, 8.02, 37.96], [1.41, 6.02, 37.81], [1.79, 1.05, 37.63], [4.79, 2.79, 37.5], [2.26, 3.91, 37.48], [4.32, 5.66, 37.36], [3.94, 0.69, 37.17], [0.29, 8.37, 37.03], [3.81, 7.36, 36.36], [1.28, 2.51, 36.36], [2.27, 6.34, 35.7], [3.69, 4.34, 35.56], [3.31, 9.06, 35.37], [0.31, 1.11, 35.24], [2.84, 2.23, 35.23], [0.78, 3.98, 35.1], [1.16, 8.69, 34.91], [4.8, 6.69, 34.77], [1.28, 5.68, 34.1], [3.81, 0.83, 34.13], [2.84, 4.7, 33.45], [1.41, 2.67, 33.3], [1.77, 7.35, 33.12], [4.78, 9.17, 32.98], [2.26, 0.52, 33.01], [4.29, 2.34, 32.83], [3.94, 7.01, 32.63], [0.32, 4.98, 32.47], [3.8, 4.03, 31.83], [1.29, 8.8, 31.88], [2.25, 3.08, 31.17], [3.7, 0.94, 31.1], [3.31, 5.67, 30.85], [0.31, 7.46, 30.74], [2.86, 8.52, 30.78], [0.82, 0.62, 30.68], [1.13, 5.33, 30.32], [4.83, 3.31, 30.12], [1.29, 2.24, 29.69], [3.83, 7.14, 29.52], [2.88, 1.43, 29.04], [1.54, 9.06, 28.86], [2.13, 6.81, 28.63], [4.34, 8.61, 28.4]], "largest_force_eV_per_A": 0.07}, "notes_on_the_results": {"known_limit": "An outer plane is only partly filled on GdGaO₃(110) (which keeps O₂ of a plane of GdO₄) and ZnO₂H₂(101) (which keeps OH of a plane of OH₂). Such a face's bare levels may be far from a real surface's, and so may the line-up where the crystals hardly bond. The comparison with measurements didn't count these among its partly filled polar planes. Where our DFT code holds a lanthanide's 4f shell in the core, it uses pslibrary's PAW files with an added f projector. That projector was set by agreement with VASP, so a repeat in VASP isn't wholly independent. Where a line on other endings gives only their values, their warnings weren't printed. Such an ending may have a field, charge in its bands, next to no gap or rearranged atoms, as about half of those in a test of junctions did.", "warnings": ["In the slab of GdGaO₃, the elements' potentials have shifted from the bulk's by amounts that differ by 0.33 eV, and their mean places its edges.", "The interface has rearranged, moving an atom of O in ZnO₂H₂ by 3.0 Å. The work includes that, and another search could end elsewhere."]}, "run_times": ["structure search with the learned potential PET-MAD and D3 (190 atoms): 848 s on 16 vCPUs (AMD EPYC).", "r²SCAN+rVV10 potentials and edges of a bulk crystal in our DFT code (20 atoms): 7 s on 16 vCPUs (AMD EPYC).", "HSE06 band edges of a bulk crystal in our DFT code (20 atoms): 19 s on 16 vCPUs (AMD EPYC).", "r²SCAN+rVV10 potentials and edges of a bulk crystal in our DFT code (20 atoms): 6 s on 16 vCPUs (AMD EPYC).", "HSE06 band edges of a bulk crystal in our DFT code (20 atoms): 21 s on 60 vCPUs (AMD EPYC).", "r²SCAN+rVV10 relaxation of a slab in our DFT code, 4 runs (90 to 190 atoms): 338 to 4,346 s each on 16 vCPUs (AMD EPYC, Intel Xeon).", "r²SCAN+rVV10 single point of a slab in our DFT code, 4 runs (90 to 190 atoms): 95 to 502 s each on 16 vCPUs (AMD EPYC, Intel Xeon).", "r²SCAN+rVV10 relaxation of a slab in our DFT code (100 atoms): 61 s on 16 vCPUs (Intel Xeon).", "r²SCAN+rVV10 single point of a slab in our DFT code (100 atoms): 90 s on 16 vCPUs (Intel Xeon)."]}